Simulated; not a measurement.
{"formula": "Ac3NCl6", "space_group": "P-1", "property": "orbital make-up of the electronic states", "method": {"name": "r²SCAN+rVV10, with Löwdin's projections of the states", "program": "our DFT code", "known_error": "In our tests on 61 crystals, our DFT code and VASP agreed within 0.05 eV on a centre and 1 point on a share nine times in ten, but another choice of orbitals often changes a share by 10 to 60% of itself, and typically moves a centre by 0.1 eV, or by 0.3 for an early metal's d and 0.7 for a metal's p."}, "notes": ["Our DFT code projects the states on free atoms' orbitals, made orthogonal by Löwdin's method, and our own script averages over energy, so counts and shares are approximate.", "A shell's centre is the mean energy of the middle 80% of its filled states, over all its element's atoms, and its marks are the means around their 10% and 90% points. Its count includes its share of the bonds, so a formally empty shell has one too.", "What a shell has below the lowest energy that is counted, as in the 2s bands of N, O and F, is left out, so its count can be short.", "Energies are from the valence-band top, and states are counted down to −12 eV. A shell may have gaps between its marks, so its centre is a mean and needn't be a level. Weight in a distant band can pull a mark far out, and the centre too.", "The shares of the highest filled and the lowest empty state are means over any states that are degenerate with them. Those within 0.3 eV can differ, since a flatter band nearby can outweigh that state.", "The rest of the states lies in shells that aren't named, such as most elements' outer s, or in no orbital, as between the atoms. At the lowest empty state it is so large that the named shells are a poor description. Most metals' empty p shells aren't projected on, so their neighbours' counts and shares take in part of that weight.", "The d shell of Ac is wide enough to take in part of the neighbours' states, so its weight in the filled states can be too high.", "The f shell of Ac is empty in the free atom, so its count is mixed in from other states, and its weight in the filled states depends much on the projection.", "r²SCAN puts the empty f levels of Ac too low, so their share of the lowest empty states can be too high.", "The values leave out spin–orbit coupling.", "The remaining notes are on the crystal's structure and ground state.", "The gap of a halide in r²SCAN+rVV10 is typically 25 to 35% too narrow, by our tests."], "values": {"filled_shells": {"Ac 6d": {"electrons_per_atom": 1.3, "centre_eV": -2.47, "lower_mark_eV": -5.1, "upper_mark_eV": -0.2}, "Ac 5f": {"electrons_per_atom": 0.4, "centre_eV": -1.99, "lower_mark_eV": -4.9, "upper_mark_eV": -0.1}, "N 2p": {"electrons_per_atom": 3.8, "centre_eV": -0.23, "lower_mark_eV": -0.8, "upper_mark_eV": -0.1}, "Cl 3p": {"electrons_per_atom": 5.3, "centre_eV": -2.77, "lower_mark_eV": -3.8, "upper_mark_eV": -1.8}}, "shares_within_0.3_eV_of_the_valence_band_top_percent": {"N 2p": 60, "Ac 6d": 17, "Cl 3p": 10, "Ac 5f": 7, "the rest": 6}, "shares_within_0.3_eV_of_the_conduction_band_bottom_percent": {"Ac 6d": 70, "Ac 5f": 10, "Cl 3p": 5, "N 2p": 1, "the rest": 14}, "shares_of_the_highest_filled_state_percent": {"N 2p": 59, "Cl 3p": 15, "Ac 6d": 12, "Ac 5f": 8, "the rest": 5}, "shares_of_the_lowest_empty_state_percent": {"Ac 6d": 41, "Ac 5f": 10, "Cl 3p": 3, "N 2p": 1, "the rest": 45}}, "structure": {"cell": {"a": 7.738, "b": 8.646, "c": 10.212, "alpha": 72.12, "beta": 69.72, "gamma": 65.13}, "sites": [["Ac", "2i", 0.2532, 0.0918, 0.125], ["Ac", "2i", 0.2829, 0.0729, 0.7157], ["Ac", "2i", 0.4343, 0.4308, 0.7851], ["N", "2i", 0.4159, 0.1423, 0.866], ["Cl", "1a", 0, 0, 0], ["Cl", "1c", 0, 0.5, 0], ["Cl", "2i", 0.1472, 0.7647, 0.2967], ["Cl", "2i", 0.1687, 0.7884, 0.6908], ["Cl", "2i", 0.2985, 0.0958, 0.4077], ["Cl", "2i", 0.3243, 0.4033, 0.5472], ["Cl", "2i", 0.4915, 0.6981, 0.9093]], "relaxed_in": "r²SCAN+rVV10", "starting_structure": "a guess, made by putting other elements into another crystal's structure, and relaxing or resizing it with learned potentials"}, "ground_state": {"method": "r²SCAN+rVV10", "program": "our DFT code", "energy_above_hull_meV_per_atom": 33, "magnetic_order": "none"}, "run_times": {"this_property": ["Our DFT code, r²SCAN+rVV10 single point with density of states (20 atoms, 48 k-points, 384-point k-mesh for the density of states): 3.4 min on 16 vCPUs (Intel Xeon)."]}}